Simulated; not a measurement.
{"material": "amorphous Si₈₅Y₁₅ oxide", "family": "silicate, aluminate and oxynitride glasses", "design": {"Al": 0, "Mg": 0, "Sr": 0, "La": 0, "Y": 15, "Sc": 0, "Ta": 0, "Ti": 0, "nitrogen": 0}, "nominal_atomic_percent": {"Si": 29.06, "Y": 5.13, "O": 65.81}, "method": "One small cell of this glass, which a learned potential quenched from the melt. r²SCAN in the DFT code relaxed the atoms without spin, in a cell whose volume the potential had set, and HSE06 was run on the result. A gap lies between a cell's highest filled and lowest empty levels at Γ, so tail and defect states count. The formation energy is from the elements' crystals and O₂ and N₂ molecules, with no correction. The quench is many orders of magnitude faster than any real melt's, and the glass has no hydrogen or pores, so a deposited film may be denser or lighter. This composition may crystallise or unmix when it is really melted.", "check_against_measurements": "None of these values has been checked against measurements.", "atoms_in_the_cell": {"O": 52, "Si": 23, "Y": 4}, "shows_crystalline_order": false, "formation_energy_ev_per_atom": -3.037, "r2scan_gap_ev": 5.306, "hse06_gap_ev": 6.393, "relaxation": {"converged": true, "steps": 6, "energy_change_ev": -0.074, "largest_force_left_ev_per_angstrom": 0.047}, "structure_from_the_learned_potential": {"cubic_cell_side_angstrom": 10.617, "positions_angstrom": {"O": [[4.339, 10.521, 4.101], [7.841, 2.578, 1.191], [5.126, 8.586, 7.403], [6.97, 3.19, 6.886], [2.714, 3.895, 0.108], [0.501, 9.201, 5.009], [9.116, 3.465, 5.409], [1.068, 5.696, 1.267], [1.235, 7.831, 2.902], [6.483, 6.322, 8.832], [10.491, 6.613, 4.821], [4.966, 6.323, 4.765], [4.096, 10.271, 9.31], [5.967, 1.081, 10.61], [4.528, 10.023, 1.428], [3.437, 1.534, 0.412], [8.825, 9.7, 9.032], [3.238, 2.02, 5.153], [6.381, 0.864, 2.597], [2.396, 7.097, 5.184], [3.21, 4.57, 4.348], [6.469, 6.562, 0.906], [7.449, 7.614, 5.16], [7.949, 5.479, 6.506], [7.264, 4.544, 3.105], [0.184, 3.838, 10.111], [9.402, 3.847, 7.992], [2.002, 5.859, 9.376], [9.937, 1.472, 8.736], [8.212, 7.326, 2.782], [3.775, 5.421, 6.854], [2.666, 8.359, 8.384], [7.366, 0.97, 8.028], [2.486, 2.708, 2.6], [8.752, 7.845, 0.306], [9.612, 3.369, 2.936], [1.414, 3.035, 8.0], [4.302, 7.075, 10.047], [6.495, 8.728, 10.095], [3.442, 6.543, 2.14], [4.918, 2.418, 8.256], [0.981, 3.265, 4.654], [8.075, 10.461, 0.809], [8.741, 5.217, 1.185], [9.397, 10.519, 6.602], [2.01, 7.929, 0.356], [10.157, 1.116, 4.426], [3.381, 10.425, 6.694], [6.229, 8.945, 3.155], [4.778, 3.584, 1.713], [5.584, 1.116, 6.071], [8.667, 9.686, 4.106]], "Si": [[10.123, 2.721, 4.346], [9.867, 10.25, 5.068], [2.506, 3.099, 4.183], [4.121, 0.68, 5.524], [4.508, 0.361, 0.075], [1.004, 7.692, 4.516], [5.319, 10.256, 2.84], [8.887, 0.395, 8.072], [8.356, 3.966, 6.803], [2.746, 7.352, 9.647], [6.159, 1.888, 7.397], [7.103, 1.127, 1.148], [8.313, 3.865, 2.055], [3.492, 5.896, 5.321], [3.87, 9.416, 7.918], [10.59, 2.984, 8.692], [1.985, 7.02, 1.733], [8.038, 9.221, 10.351], [3.413, 2.913, 1.261], [5.917, 7.183, 10.03], [8.096, 6.706, 1.252], [7.608, 8.501, 3.848], [1.369, 4.838, 10.562]], "Y": [[3.335, 3.825, 8.3], [6.062, 6.781, 6.752], [8.655, 5.773, 4.502], [5.131, 5.443, 2.686]]}}, "structure_relaxed_by_dft": {"cubic_cell_side_angstrom": 10.617, "positions_angstrom": {"O": [[4.349, 10.5, 4.103], [7.847, 2.572, 1.189], [5.11, 8.576, 7.418], [6.979, 3.14, 6.823], [2.673, 3.886, 0.133], [0.538, 9.241, 5.026], [9.138, 3.492, 5.397], [1.029, 5.733, 1.266], [1.246, 7.877, 2.906], [6.456, 6.309, 8.832], [10.483, 6.674, 4.799], [4.938, 6.314, 4.753], [4.117, 10.266, 9.313], [5.969, 1.086, 10.613], [4.545, 10.017, 1.426], [3.451, 1.536, 0.431], [8.859, 9.7, 9.045], [3.275, 2.005, 5.159], [6.366, 0.877, 2.593], [2.393, 7.106, 5.187], [3.164, 4.555, 4.397], [6.468, 6.583, 0.894], [7.427, 7.559, 5.131], [7.924, 5.454, 6.491], [7.251, 4.532, 3.101], [0.166, 3.871, 10.098], [9.389, 3.833, 7.979], [2.025, 5.871, 9.404], [9.957, 1.484, 8.745], [8.215, 7.298, 2.775], [3.793, 5.451, 6.87], [2.648, 8.365, 8.388], [7.381, 0.961, 8.049], [2.524, 2.69, 2.623], [8.76, 7.851, 0.311], [9.609, 3.384, 2.931], [1.419, 3.062, 7.992], [4.299, 7.138, 10.051], [6.521, 8.734, 10.068], [3.402, 6.503, 2.128], [4.929, 2.412, 8.216], [0.978, 3.204, 4.653], [8.07, 10.463, 0.817], [8.726, 5.211, 1.176], [9.4, 10.536, 6.613], [2.007, 7.959, 0.368], [10.094, 1.105, 4.413], [3.374, 10.414, 6.694], [6.247, 8.948, 3.149], [4.774, 3.622, 1.675], [5.607, 1.042, 6.081], [8.678, 9.631, 4.141]], "Si": [[10.107, 2.709, 4.337], [9.866, 10.243, 5.082], [2.514, 3.075, 4.199], [4.133, 0.654, 5.529], [4.511, 0.362, 0.078], [1.017, 7.727, 4.518], [5.326, 10.253, 2.839], [8.91, 0.4, 8.093], [8.346, 3.946, 6.788], [2.738, 7.38, 9.663], [6.177, 1.852, 7.38], [7.097, 1.129, 1.151], [8.296, 3.864, 2.059], [3.479, 5.895, 5.333], [3.856, 9.411, 7.922], [10.595, 3.006, 8.685], [1.967, 7.044, 1.733], [8.051, 9.227, 10.356], [3.416, 2.918, 1.271], [5.913, 7.202, 10.009], [8.093, 6.708, 1.238], [7.615, 8.467, 3.84], [1.357, 4.86, 10.575]], "Y": [[3.357, 3.843, 8.313], [6.046, 6.779, 6.743], [8.68, 5.753, 4.509], [5.147, 5.475, 2.665]]}}, "run_times": ["a learned potential's quench at 7 K/ps in LAMMPS, 4 melts to a run, 4 runs (398 to 400 atoms): 2,795 to 5,536 s each on 4 vCPUs (AMD EPYC, Intel Xeon).", "a learned potential's quench of 6 small cells in LAMMPS (79 atoms): 281 s on 4 vCPUs (AMD EPYC).", "r²SCAN relaxation, 6 runs (79 atoms): 19 to 45 s each on 16 vCPUs (AMD EPYC).", "r²SCAN single point, 6 runs (79 atoms): 5 to 10 s each on 16 vCPUs (AMD EPYC, Intel Xeon).", "HSE06 single point, 6 runs (79 atoms): 10 to 21 s each on 16 vCPUs (AMD EPYC, Intel Xeon)."]}